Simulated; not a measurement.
{"material": "Cmcm CaTi₂O₄(021) on F-43m AlSb(110)", "family": "metals on semiconductors and insulators", "design": {"substrate": "AlSb", "film": "CaTi2O4", "fit": 1}, "method": "One abrupt interface between two stoichiometric slabs in vacuum, at 0 K, with the film strained to the substrate. Indices are on the axes of each space group's standard setting. Each crystal was relaxed beforehand in r²SCAN+rVV10 in VASP. The learned potential PET-MAD ranked its faces and endings, and with D3 chose the arrangement, and but for magnetic metals and some other magnets set the film's thinning and inner displacements and each slab's far face, which DFT holds as they are. r²SCAN+rVV10 in our DFT code (PAW, 480 eV, dipole correction) relaxed up to 6 Å on each side of the interface, and the same atoms of each slab alone, for up to three pairs of endings. The values are those of the pair with the highest work of separation less the cost of its two cuts, which is the potential's less what the bare slabs gain in DFT. Band edges are those of the unstrained bulk crystals in HSE06, plus any spin–orbit shift from r²SCAN in VASP, lined up by the atoms' potentials in each slab's middle, and followed to the interface along any field there.", "check_against_measurements": {"summary": "The barriers were compared with published measurements on 249 pairs, whatever face was measured and with a pair's two barriers related by its measured gap, and were 0.45 eV off for electrons and 0.53 for holes (root mean square), with the largest misses on wide gaps. Their differences between two substrates under one metal beat predicting none, though for electrons only narrowly without the gaps of over 5 eV, but those between two metals on one substrate didn't: they were 0.44 eV off against 0.38, though 70% of those measured at 0.2 eV or more had the right sign. The works were compared with those of 62 pairs, mostly from liquid drops on ceramics or glass and then raised by 28% (the median by which the solid metals' calculated surface energies exceed their liquids' measured surface tensions), and were 0.76 J/m² too high on average, most of all on nitrides, SiC and diamond, and their differences were worse than predicting none (1.04 against 0.54 J/m²). The dipole is unchecked. Where two metals' barriers were calculated to differ by 0.65 eV or more, the measured difference was typically a third of that, so a ranking of metals is the calculation's, and may not hold in real contacts. The 25 electron barriers that were calculated at 0.6 eV or less, with 1.5 eV or more for holes, were 0.5 eV too low on average. About a fifth of the library was added after this comparison: most of its magnets, ordered alloys and semimetals, every crystal of over 24 atoms, and those with Pr, Nd or a noble gas. Eleven electron barriers with those metals, seven of them Cr's, were then 0.77 eV off, or 0.43 without Cr on BN, which was 2.2 eV too low. Three more were stopped unfinished.", "properties": {"electron barrier": {"bar": "missed, with an error in a change of substrate of 0.63 eV, against a bar of 0.40 and 1.31 for predicting no change", "least_change_taken_as_resolved": "0.65 eV"}, "hole barrier": {"bar": "missed, with an error in a change of substrate of 0.80 eV, against a bar of 0.40 and 1.71 for predicting no change", "least_change_taken_as_resolved": "0.8 eV"}}, "failed": {"a barrier's change between two metals on one substrate": "an error of 0.44 eV, against a bar of 0.40 and 0.38 for predicting no change", "work of separation": "an error in a change of 1.04 J/m², against a bar of 0.45 and 0.54 for predicting no change"}}, "known_limit": "Against measurements of liquid metals on crystals with a gap, this method's works of separation did worse than predicting no change. They are those of ideal, clean faces, and can be many times the measured ones, above all on diamond, SiC and nitrides. Our DFT code often warns that a k-mesh, which is shifted off Γ, lacks the crystal's symmetry. For 107 bulk crystals with that warning, the HSE06 gaps were within 0.1 eV of VASP's. Its effect on the slabs is untested.", "warnings": ["Nothing tests how far the two crystals would react in time, or whether this interface could be grown. Other faces, endings or oxygen contents can give very different values."], "substrate": {"formula": "AlSb", "space_group": "F-43m", "lattice_lengths_A": [6.165, 6.165, 6.165], "face": "(110)", "cells_in_the_ending": 1, "outer_planes_before_relaxing": "AlSb, AlSb at 2.2 Å", "on_the_relaxed_bare_face": "each element's outermost atom lies at a depth of 0.0 Å for Sb and 0.8 Å for Al", "hse06_gap_eV": 1.55, "r2scan_rvv10_gap_without_spin_orbit_coupling_eV": 1.45, "spin_orbit_coupling_included": true, "bare_ionisation_energy_eV": 5.07, "bare_electron_affinity_eV": 3.51}, "film": {"formula": "CaTi2O4", "space_group": "Cmcm", "lattice_lengths_A": [3.07, 9.7, 10.027], "face": "(021)", "cells_in_the_ending": 1, "outer_planes_before_relaxing": "Ti₂O₂, O at 0.8 Å, Ti₂O₂ at 1.5 Å, CaO at 2.8 Å", "on_the_relaxed_bare_face": "each element's outermost atom lies at a depth of 0.0 Å for Ti, 0.1 Å for O and 2.9 Å for Ca", "note": "The lattice lengths are the unstrained crystal's, and the bare levels the strained film's.", "bare_work_function_eV": 3.92}, "fit": "4 cells of CaTi₂O₄(021) on 5 of AlSb(110), with [100] along [001], in 134.4 Å² and 278 atoms; the film is strained by +0.4% and −2.1% in the plane and +0.8% along its normal", "values": {"electron_barrier_eV": 0.92, "hole_barrier_eV": 0.63, "work_of_separation_J_per_m2": 1.64, "shortest_distance_across_A": 1.83, "interface_dipole_eV": -0.51}, "standard_errors": {}, "definitions": {"electron_barrier_eV": "The substrate's conduction edge less the Fermi level.", "hole_barrier_eV": "The Fermi level less the substrate's valence edge.", "work_of_separation_J_per_m2": "The energy to part the interface into two relaxed slabs, with the film still strained.", "shortest_distance_across_A": "The shortest distance between an atom of the substrate and one of the film.", "interface_dipole_eV": "How far joining raises the film's levels against the substrate's, from where a common vacuum level puts them."}, "search": ["the learned potential PET-MAD, with D3's dispersion, relaxed 48 placings of 3 pairs of endings, and has a work of separation of 1.69 J/m² for this one", "AlSb ends, before relaxing and in one cell of its face, in AlSb, AlSb at 2.2 Å", "CaTi₂O₄ ends, before relaxing and in one cell of its face, in Ti₂O₂, O at 0.8 Å, Ti₂O₂ at 1.5 Å, CaO at 2.8 Å"], "other_endings": ["in the same DFT with CaTi₂O₄ ending in Ca₂O, O at 0.4 Å, Ti₂O₂ at 1.5 Å, O at 2.2 Å, which ranks 0.76 J/m² behind: electron barrier 0.67 eV, hole barrier 0.88 eV, dipole −1.32 eV and work of separation 0.99 J/m², with a bare work function of 2.87 eV for CaTi₂O₄ and Ca–Al nearest across (its joined cell's furthest atom, of Al, moved 0.81 Å)", "in the same DFT with CaTi₂O₄ ending in CaO, CaO at 0.3 Å, O at 0.6 Å, Ti₂O₂ at 1.8 Å, which ranks 0.83 J/m² behind: electron barrier 0.80 eV, hole barrier 0.75 eV, dipole −1.90 eV and work of separation 0.86 J/m², with a bare work function of 2.42 eV for CaTi₂O₄ and O–Al nearest across (its joined cell's furthest atom, of Al, moved 2.05 Å; less sure, for a rearranged joined cell)"], "bonding": "shortest distance across 1.83 Å (O–Al, the film's atom first); contacts within 1.17 times their covalent radii and 0.7 Å of both atoms' shortest: O–Al 1.5 per nm² at 1.83 Å, Ti–Sb 6.7 per nm² at 2.70–3.41 Å, Ti–Al 3.7 per nm² at 2.70–2.95 Å", "structure": {"cell_A": [[0.0, 6.165, 0.0], [-21.797, 0.0, 0.0], [0.0, 0.0, 50.4]], "symbols": "Al Sb Al Sb Al Sb Al Sb Al Sb Al Sb Al Sb Al Sb Al Sb Al Sb Al Sb Al Sb Al Sb Al Sb Al Sb Al Sb Al Sb Al Sb Al Sb Al Sb Al Sb Al Sb Al Sb Al Sb Al Sb Al Sb Al Sb Al Sb Al Sb Al Sb Al Sb Al Sb Al Sb Al Sb Al Sb Al Sb Al Sb Al Sb Al Sb Al Sb Al Sb Al Sb Al Sb Al Sb Al Sb Al Sb Al Sb Al Sb Al Sb Al Sb Al Sb Al Sb Al Sb Al Sb Al Sb O Ca O Ca O Ti Ti O O O O O Ti Ti O Ca O Ca O Ti Ti O O O O O Ti Ti O Ca O Ca O Ti Ti O O O O O Ti Ti O Ca O Ca O Ti Ti O O O O O Ti Ti O Ca O Ca O Ti Ti O O O O O Ti Ti O Ca O Ca O Ti Ti O O O O O Ti Ti O Ca O Ca O Ti Ti O O O O O Ti Ti O Ca O Ca O Ti Ti O O O O O Ti Ti O Ca O Ca O Ti Ti O O O O O Ti Ti O Ca O Ca O Ti Ti O O O O O Ti Ti O Ca O Ca O Ti Ti O O O O O Ti Ti O Ca O Ca O Ti Ti O O O O O Ti Ti", "substrate_atoms": 110, "positions_from_the_learned_potential_A": [[-17.44, 0.49, 7.96], [-15.26, 1.73, 7.15], [-15.26, 3.06, 9.48], [-17.44, 4.61, 9.61], [-17.44, 0.02, 11.77], [-15.26, 1.57, 11.73], [-15.26, 3.08, 13.93], [-17.44, 4.62, 13.93], [-17.44, 0.0, 16.11], [-15.26, 1.54, 16.11], [-15.26, 3.08, 18.29], [-17.44, 4.62, 18.29], [-17.44, 0.0, 20.47], [-15.26, 1.54, 20.47], [-15.26, 3.08, 22.65], [-17.44, 4.62, 22.65], [-17.48, 6.14, 24.81], [-15.27, 1.46, 24.74], [-15.31, 3.05, 26.84], [-17.54, 4.49, 26.9], [-17.55, 6.04, 29.02], [-15.41, 1.6, 29.02], [-13.08, 0.49, 7.96], [-10.9, 1.73, 7.15], [-10.9, 3.06, 9.48], [-13.08, 4.61, 9.61], [-13.08, 0.02, 11.77], [-10.9, 1.57, 11.73], [-10.9, 3.08, 13.93], [-13.08, 4.62, 13.93], [-13.08, 0.0, 16.11], [-10.9, 1.54, 16.11], [-10.9, 3.08, 18.29], [-13.08, 4.62, 18.29], [-13.08, 0.0, 20.47], [-10.9, 1.54, 20.47], [-10.9, 3.08, 22.65], [-13.08, 4.62, 22.65], [-13.05, 6.16, 24.82], [-10.85, 1.52, 24.82], [-10.93, 3.08, 26.96], [-13.13, 4.58, 26.96], [-13.27, 5.93, 29.26], [-11.0, 1.49, 29.11], [-8.73, 0.49, 7.96], [-6.54, 1.73, 7.15], [-6.54, 3.06, 9.48], [-8.72, 4.61, 9.61], [-8.72, 0.02, 11.77], [-6.54, 1.57, 11.73], [-6.54, 3.08, 13.93], [-8.72, 4.62, 13.93], [-8.72, 0.0, 16.11], [-6.54, 1.54, 16.11], [-6.54, 3.08, 18.29], [-8.72, 4.62, 18.29], [-8.72, 0.0, 20.47], [-6.54, 1.54, 20.47], [-6.54, 3.08, 22.65], [-8.72, 4.62, 22.65], [-8.69, 6.12, 24.92], [-6.54, 1.57, 24.86], [-6.47, 3.22, 26.96], [-8.73, 4.62, 27.23], [-8.67, 0.15, 29.41], [-6.37, 1.5, 29.0], [-4.37, 0.49, 7.96], [-2.18, 1.73, 7.15], [-2.18, 3.06, 9.48], [-4.36, 4.61, 9.61], [-4.36, 0.02, 11.77], [-2.18, 1.57, 11.73], [-2.18, 3.08, 13.93], [-4.36, 4.62, 13.93], [-4.36, 0.0, 16.11], [-2.18, 1.54, 16.11], [-2.18, 3.08, 18.29], [-4.36, 4.62, 18.29], [-4.36, 0.0, 20.47], [-2.18, 1.54, 20.47], [-2.18, 3.08, 22.65], [-4.36, 4.62, 22.65], [-4.39, 6.15, 24.88], [-2.22, 1.51, 24.8], [-2.16, 3.17, 26.85], [-4.26, 4.75, 27.2], [-4.01, 0.22, 29.46], [-2.0, 2.01, 29.21], [-0.01, 0.49, 7.96], [-19.62, 1.73, 7.15], [-19.62, 3.06, 9.48], [-21.8, 4.61, 9.61], [-0.0, 0.02, 11.77], [-19.62, 1.57, 11.73], [-19.62, 3.08, 13.93], [-21.8, 4.62, 13.93], [0.0, 0.0, 16.11], [-19.62, 1.54, 16.11], [-19.62, 3.08, 18.29], [0.0, 4.62, 18.29], [-21.8, 0.0, 20.47], [-19.62, 1.54, 20.47], [-19.62, 3.08, 22.65], [-21.8, 4.62, 22.65], [-21.79, 0.05, 24.75], [-19.62, 1.54, 24.8], [-19.69, 2.93, 27.05], [-21.77, 4.61, 26.85], [-0.09, 6.04, 29.04], [-19.72, 1.6, 29.34], [-17.59, 4.34, 43.25], [-2.68, 2.8, 42.94], [-21.56, 2.8, 42.87], [-19.07, 2.8, 42.9], [-4.29, 4.34, 42.76], [-21.63, 4.33, 41.69], [-5.42, 2.79, 41.98], [-1.77, 4.34, 41.51], [-19.75, 4.34, 41.32], [-17.24, 2.8, 40.88], [-3.86, 2.8, 40.36], [-0.03, 2.8, 40.24], [-18.29, 4.34, 40.03], [-2.02, 2.8, 40.04], [-19.3, 2.8, 38.98], [-4.62, 4.34, 38.81], [-1.95, 4.34, 38.68], [-21.04, 4.34, 38.63], [-17.25, 4.34, 38.37], [-1.9, 2.79, 37.32], [-18.26, 2.8, 37.3], [-3.87, 2.81, 37.1], [-21.78, 2.8, 37.06], [-19.33, 4.34, 36.49], [-5.97, 4.34, 35.91], [-2.11, 4.34, 35.85], [-20.43, 2.79, 35.67], [-4.06, 4.36, 35.64], [-21.42, 4.31, 34.65], [-17.61, 4.31, 34.34], [-4.0, 2.84, 34.2], [-1.34, 2.79, 34.18], [-19.35, 2.79, 34.08], [-3.99, 4.39, 32.68], [-20.31, 4.29, 32.92], [-5.99, 4.5, 32.6], [-2.05, 4.37, 32.52], [-21.42, 2.75, 32.19], [-18.86, 4.28, 31.75], [-4.27, 2.85, 31.53], [-0.6, 4.29, 31.33], [-17.11, 4.37, 31.33], [-6.69, 2.8, 43.25], [-13.58, 1.25, 42.94], [-10.66, 1.25, 42.87], [-8.18, 1.25, 42.9], [-15.19, 2.8, 42.76], [-10.73, 2.79, 41.69], [-16.32, 1.25, 41.98], [-12.67, 2.8, 41.51], [-8.85, 2.8, 41.32], [-6.34, 1.26, 40.88], [-14.76, 1.26, 40.36], [-10.93, 1.26, 40.24], [-7.39, 2.8, 40.03], [-12.92, 1.26, 40.04], [-8.4, 1.26, 38.98], [-15.52, 2.8, 38.81], [-12.85, 2.8, 38.68], [-10.14, 2.8, 38.63], [-6.35, 2.8, 38.37], [-12.8, 1.25, 37.32], [-7.36, 1.26, 37.3], [-14.77, 1.27, 37.1], [-10.88, 1.26, 37.06], [-8.43, 2.8, 36.49], [-16.88, 2.78, 35.91], [-13.01, 2.8, 35.89], [-9.51, 1.26, 35.65], [-14.98, 2.79, 35.68], [-10.49, 2.83, 34.65], [-6.74, 2.84, 34.34], [-14.91, 1.23, 34.3], [-12.23, 1.28, 34.28], [-8.44, 1.26, 33.98], [-14.9, 2.76, 32.85], [-9.45, 2.85, 32.89], [-16.8, 2.79, 32.7], [-12.94, 2.82, 32.69], [-10.59, 1.31, 32.26], [-8.02, 2.85, 31.73], [-15.05, 1.18, 31.7], [-11.57, 2.89, 31.43], [-6.23, 2.77, 31.4], [-17.59, 1.25, 43.25], [-2.68, 5.88, 42.94], [-21.56, 5.88, 42.87], [-19.07, 5.88, 42.9], [-4.29, 1.26, 42.76], [-21.63, 1.25, 41.69], [-5.42, 5.88, 41.98], [-1.77, 1.26, 41.51], [-19.75, 1.26, 41.32], [-17.24, 5.88, 40.88], [-3.86, 5.88, 40.36], [-0.03, 5.88, 40.24], [-18.29, 1.26, 40.03], [-2.02, 5.88, 40.04], [-19.3, 5.88, 38.98], [-4.62, 1.26, 38.81], [-1.95, 1.25, 38.68], [-21.04, 1.26, 38.63], [-17.25, 1.26, 38.37], [-1.9, 5.88, 37.32], [-18.26, 5.88, 37.3], [-3.87, 5.89, 37.1], [-21.78, 5.88, 37.06], [-19.33, 1.26, 36.49], [-5.97, 1.29, 35.9], [-2.11, 1.26, 35.85], [-20.42, 5.87, 35.67], [-4.06, 1.27, 35.63], [-21.41, 1.25, 34.67], [-17.61, 1.23, 34.27], [-4.0, 5.9, 34.2], [-1.33, 5.87, 34.2], [-19.35, 5.83, 34.08], [-3.92, 1.3, 32.77], [-20.28, 1.22, 32.97], [-5.97, 1.25, 32.7], [-2.02, 1.23, 32.58], [-21.42, 5.82, 32.27], [-18.77, 1.21, 32.04], [-4.23, 5.92, 31.22], [-0.52, 1.17, 31.31], [-17.08, 1.16, 31.26], [-6.69, 5.88, 43.25], [-13.58, 4.34, 42.94], [-10.66, 4.34, 42.87], [-8.18, 4.34, 42.9], [-15.19, 5.88, 42.76], [-10.73, 5.87, 41.69], [-16.32, 4.34, 41.98], [-12.67, 5.88, 41.51], [-8.85, 5.88, 41.32], [-6.34, 4.34, 40.88], [-14.76, 4.34, 40.36], [-10.93, 4.34, 40.24], [-7.39, 5.88, 40.03], [-12.92, 4.34, 40.04], [-8.4, 4.34, 38.98], [-15.52, 5.88, 38.81], [-12.85, 5.88, 38.68], [-10.14, 5.88, 38.63], [-6.35, 5.88, 38.37], [-12.8, 4.33, 37.32], [-7.36, 4.34, 37.3], [-14.77, 4.35, 37.1], [-10.88, 4.34, 37.06], [-8.43, 5.88, 36.49], [-16.87, 5.88, 35.91], [-13.01, 5.89, 35.89], [-9.51, 4.36, 35.65], [-14.98, 5.89, 35.69], [-10.49, 5.89, 34.61], [-6.7, 5.9, 34.38], [-14.89, 4.35, 34.27], [-12.24, 4.35, 34.3], [-8.44, 4.4, 33.98], [-14.85, 5.79, 32.7], [-9.44, 5.92, 32.86], [-16.83, 5.78, 32.69], [-12.91, 5.88, 32.76], [-10.54, 4.42, 32.07], [-8.24, 5.88, 31.15], [-15.08, 4.32, 31.56], [-11.64, 5.97, 31.42], [-6.34, 6.08, 31.32]], "relaxed_positions_A": [[-17.44, 0.49, 7.96], [-15.26, 1.73, 7.15], [-15.26, 3.06, 9.48], [-17.44, 4.61, 9.61], [-17.44, 0.02, 11.77], [-15.26, 1.57, 11.73], [-15.26, 3.08, 13.93], [-17.44, 4.62, 13.93], [-17.44, 0.0, 16.11], [-15.26, 1.54, 16.11], [-15.26, 3.08, 18.29], [-17.44, 4.62, 18.29], [-17.44, 0.0, 20.47], [-15.26, 1.54, 20.47], [-15.26, 3.08, 22.65], [-17.44, 4.62, 22.65], [-17.47, 6.15, 24.8], [-15.26, 1.47, 24.75], [-15.31, 3.05, 26.85], [-17.51, 4.52, 26.89], [-17.53, 6.0, 29.05], [-15.41, 1.58, 29.0], [-13.08, 0.49, 7.96], [-10.9, 1.73, 7.15], [-10.9, 3.06, 9.48], [-13.08, 4.61, 9.61], [-13.08, 0.02, 11.77], [-10.9, 1.57, 11.73], [-10.9, 3.08, 13.93], [-13.08, 4.62, 13.93], [-13.08, 0.0, 16.11], [-10.9, 1.54, 16.11], [-10.9, 3.08, 18.29], [-13.08, 4.62, 18.29], [-13.08, 0.0, 20.47], [-10.9, 1.54, 20.47], [-10.9, 3.08, 22.65], [-13.08, 4.62, 22.65], [-13.05, 6.15, 24.84], [-10.86, 1.53, 24.83], [-10.9, 3.09, 27.0], [-13.12, 4.57, 26.98], [-13.27, 5.91, 29.29], [-11.0, 1.47, 29.14], [-8.73, 0.49, 7.96], [-6.54, 1.73, 7.15], [-6.54, 3.06, 9.48], [-8.72, 4.61, 9.61], [-8.72, 0.02, 11.77], [-6.54, 1.57, 11.73], [-6.54, 3.08, 13.93], [-8.72, 4.62, 13.93], [-8.72, 0.0, 16.11], [-6.54, 1.54, 16.11], [-6.54, 3.08, 18.29], [-8.72, 4.62, 18.29], [-8.72, 0.0, 20.47], [-6.54, 1.54, 20.47], [-6.54, 3.08, 22.65], [-8.72, 4.62, 22.65], [-8.7, 6.12, 24.94], [-6.53, 1.57, 24.85], [-6.47, 3.21, 26.97], [-8.71, 4.65, 27.28], [-8.66, 0.14, 29.52], [-6.38, 1.56, 29.07], [-4.37, 0.49, 7.96], [-2.18, 1.73, 7.15], [-2.18, 3.06, 9.48], [-4.36, 4.61, 9.61], [-4.36, 0.02, 11.77], [-2.18, 1.57, 11.73], [-2.18, 3.08, 13.93], [-4.36, 4.62, 13.93], [-4.36, 0.0, 16.11], [-2.18, 1.54, 16.11], [-2.18, 3.08, 18.29], [-4.36, 4.62, 18.29], [-4.36, 0.0, 20.47], [-2.18, 1.54, 20.47], [-2.18, 3.08, 22.65], [-4.36, 4.62, 22.65], [-4.37, 6.15, 24.9], [-2.21, 1.53, 24.81], [-2.15, 3.17, 26.89], [-4.27, 4.75, 27.23], [-3.99, 0.24, 29.49], [-1.99, 2.03, 29.27], [-0.01, 0.49, 7.96], [-19.62, 1.73, 7.15], [-19.62, 3.06, 9.48], [-21.8, 4.61, 9.61], [-0.0, 0.02, 11.77], [-19.62, 1.57, 11.73], [-19.62, 3.08, 13.93], [-21.8, 4.62, 13.93], [0.0, 0.0, 16.11], [-19.62, 1.54, 16.11], [-19.62, 3.08, 18.29], [0.0, 4.62, 18.29], [-21.8, 0.0, 20.47], [-19.62, 1.54, 20.47], [-19.62, 3.08, 22.65], [-21.8, 4.62, 22.65], [-21.79, 0.05, 24.76], [-19.62, 1.54, 24.79], [-19.67, 2.95, 27.04], [-21.76, 4.62, 26.86], [-0.11, 6.04, 29.06], [-19.68, 1.57, 29.3], [-17.6, 4.32, 43.3], [-2.69, 2.78, 42.99], [-21.57, 2.78, 42.92], [-19.08, 2.78, 42.94], [-4.3, 4.32, 42.81], [-21.64, 4.32, 41.73], [-5.43, 2.78, 42.03], [-1.78, 4.32, 41.56], [-19.76, 4.33, 41.36], [-17.25, 2.78, 40.93], [-3.87, 2.79, 40.4], [-0.04, 2.79, 40.28], [-18.3, 4.33, 40.08], [-2.03, 2.78, 40.08], [-19.31, 2.79, 39.02], [-4.63, 4.33, 38.86], [-1.96, 4.32, 38.72], [-21.05, 4.33, 38.67], [-17.26, 4.33, 38.42], [-1.91, 2.78, 37.37], [-18.27, 2.78, 37.34], [-3.88, 2.8, 37.14], [-21.79, 2.79, 37.1], [-19.34, 4.33, 36.53], [-5.98, 4.32, 35.95], [-2.11, 4.33, 35.92], [-20.42, 2.78, 35.74], [-4.07, 4.34, 35.68], [-21.41, 4.3, 34.72], [-17.61, 4.3, 34.37], [-3.98, 2.82, 34.26], [-1.34, 2.78, 34.25], [-19.36, 2.78, 34.1], [-4.0, 4.33, 32.79], [-20.29, 4.28, 32.99], [-5.99, 4.47, 32.64], [-2.06, 4.36, 32.6], [-21.46, 2.76, 32.24], [-18.92, 4.29, 31.79], [-4.27, 2.81, 31.62], [-0.63, 4.31, 31.4], [-17.14, 4.25, 31.3], [-6.7, 2.78, 43.3], [-13.59, 1.24, 42.99], [-10.67, 1.24, 42.92], [-8.19, 1.24, 42.94], [-15.2, 2.78, 42.81], [-10.74, 2.78, 41.73], [-16.33, 1.24, 42.03], [-12.68, 2.78, 41.56], [-8.86, 2.78, 41.36], [-6.35, 1.24, 40.93], [-14.77, 1.25, 40.4], [-10.94, 1.25, 40.28], [-7.4, 2.79, 40.08], [-12.93, 1.24, 40.08], [-8.41, 1.24, 39.02], [-15.53, 2.79, 38.86], [-12.86, 2.78, 38.72], [-10.15, 2.79, 38.67], [-6.36, 2.79, 38.42], [-12.81, 1.24, 37.37], [-7.37, 1.24, 37.34], [-14.78, 1.26, 37.14], [-10.89, 1.25, 37.1], [-8.44, 2.78, 36.53], [-16.89, 2.77, 35.96], [-13.02, 2.79, 35.95], [-9.5, 1.25, 35.73], [-14.99, 2.8, 35.7], [-10.48, 2.82, 34.7], [-6.75, 2.8, 34.39], [-14.89, 1.18, 34.39], [-12.23, 1.26, 34.35], [-8.46, 1.23, 34.0], [-14.91, 2.74, 32.98], [-9.44, 2.84, 32.96], [-16.81, 2.77, 32.83], [-12.96, 2.81, 32.76], [-10.61, 1.29, 32.28], [-8.04, 2.84, 31.78], [-15.07, 1.16, 31.75], [-11.6, 2.88, 31.48], [-6.23, 2.73, 31.5], [-17.6, 1.24, 43.3], [-2.69, 5.87, 42.99], [-21.57, 5.86, 42.92], [-19.08, 5.87, 42.94], [-4.3, 1.24, 42.81], [-21.64, 1.24, 41.73], [-5.43, 5.86, 42.03], [-1.78, 1.24, 41.56], [-19.76, 1.24, 41.36], [-17.25, 5.87, 40.93], [-3.87, 5.87, 40.4], [-0.04, 5.87, 40.28], [-18.3, 1.24, 40.08], [-2.03, 5.87, 40.08], [-19.31, 5.87, 39.02], [-4.63, 1.25, 38.86], [-1.96, 1.24, 38.72], [-21.05, 1.25, 38.67], [-17.26, 1.25, 38.42], [-1.91, 5.86, 37.37], [-18.27, 5.87, 37.34], [-3.88, 5.88, 37.14], [-21.79, 5.87, 37.1], [-19.34, 1.24, 36.53], [-5.98, 1.27, 35.95], [-2.11, 1.25, 35.92], [-20.41, 5.86, 35.75], [-4.07, 1.26, 35.67], [-21.4, 1.24, 34.72], [-17.59, 1.2, 34.32], [-4.02, 5.88, 34.26], [-1.32, 5.86, 34.28], [-19.36, 5.81, 34.11], [-3.92, 1.28, 32.86], [-20.26, 1.21, 33.03], [-6.0, 1.22, 32.78], [-2.02, 1.19, 32.63], [-21.47, 5.81, 32.35], [-18.78, 1.18, 32.05], [-4.26, 5.9, 31.23], [-0.52, 1.18, 31.39], [-17.06, 1.24, 31.31], [-6.7, 5.86, 43.3], [-13.59, 4.32, 42.99], [-10.67, 4.32, 42.92], [-8.19, 4.32, 42.94], [-15.2, 5.87, 42.81], [-10.74, 5.86, 41.73], [-16.33, 4.32, 42.03], [-12.68, 5.87, 41.56], [-8.86, 5.87, 41.36], [-6.35, 4.32, 40.93], [-14.77, 4.33, 40.4], [-10.94, 4.33, 40.28], [-7.4, 5.87, 40.08], [-12.93, 4.33, 40.08], [-8.41, 4.33, 39.02], [-15.53, 5.87, 38.86], [-12.86, 5.86, 38.72], [-10.15, 5.87, 38.67], [-6.36, 5.87, 38.42], [-12.81, 4.32, 37.37], [-7.37, 4.32, 37.34], [-14.78, 4.34, 37.14], [-10.89, 4.33, 37.1], [-8.44, 5.87, 36.53], [-16.87, 5.86, 35.98], [-13.0, 5.87, 35.96], [-9.5, 4.34, 35.73], [-14.98, 5.88, 35.76], [-10.49, 5.87, 34.65], [-6.7, 5.88, 34.41], [-14.87, 4.4, 34.32], [-12.24, 4.33, 34.37], [-8.45, 4.39, 34.01], [-14.88, 5.71, 32.62], [-9.44, 5.91, 32.94], [-16.79, 5.76, 32.8], [-12.92, 5.87, 32.83], [-10.57, 4.4, 32.09], [-8.23, 5.86, 31.25], [-15.11, 4.25, 31.54], [-11.67, 5.97, 31.49], [-6.3, 6.08, 31.33]], "largest_force_eV_per_A": 0.043}, "run_times": ["structure search with the learned potential PET-MAD and D3 (278 atoms): 532 s on 16 vCPUs (Intel Xeon).", "r²SCAN+rVV10 potentials and edges of a bulk crystal in our DFT code (2 atoms): 8 s on 16 vCPUs (AMD EPYC).", "HSE06 band edges of a bulk crystal in our DFT code (2 atoms): 15 s on 16 vCPUs (AMD EPYC).", "r²SCAN+rVV10 relaxation of a slab in our DFT code, 3 runs (278 atoms): 2,006 to 3,590 s each on 60 vCPUs (Intel Xeon).", "r²SCAN+rVV10 single point of a slab in our DFT code, 3 runs (278 atoms): 601 to 630 s each on 60 vCPUs (AMD EPYC, Intel Xeon).", "r²SCAN+rVV10 relaxation of a slab in our DFT code (110 atoms): 110 s on 16 vCPUs (AMD EPYC).", "r²SCAN+rVV10 single point of a slab in our DFT code (110 atoms): 166 s on 16 vCPUs (AMD EPYC).", "r²SCAN+rVV10 relaxation of a slab in our DFT code, 5 runs (168 atoms): 2,511 to 4,365 s each on 16 vCPUs (AMD EPYC, Intel Xeon).", "r²SCAN+rVV10 single point of a slab in our DFT code, 3 runs (168 atoms): 987 to 2,039 s each on 16 vCPUs (AMD EPYC)."]}